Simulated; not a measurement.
{"formula": "Mg3Pd2Ga7", "space_group": "C2/c", "property": "orbital make-up of the electronic states", "method": {"name": "r²SCAN, with Löwdin's projections of the states", "program": "our DFT code", "known_error": "In our tests on 61 crystals, our DFT code and VASP agreed within 0.05 eV on a centre and 1 point on a share nine times in ten, but another choice of orbitals often changes a share by 10 to 60% of itself, and typically moves a centre by 0.1 eV, or by 0.3 for an early metal's d and 0.7 for a metal's p."}, "notes": ["Our DFT code projects the states on free atoms' orbitals, made orthogonal by Löwdin's method, and our own script averages over energy, so counts and shares are approximate.", "A shell's centre is the mean energy of the middle 80% of its filled states, over all its element's atoms, and its marks are the means around their 10% and 90% points. Its count includes its share of the bonds, so a formally empty shell has one too.", "Energies are from the Fermi level, and states are counted down to −12 eV, or −17 for Ga 4s and Ga 4p. A shell may have gaps between its marks, so its centre is a mean and needn't be a level. Weight in a distant band can pull a mark far out, and the centre too.", "Densities of states are of both spins, and are converged to about 5%, except beside narrow peaks and in dips. Those at the Fermi level are averaged over about 0.1 eV, so beside a steep edge they take in its tail.", "The rest of the states lies in shells that aren't named, such as most elements' outer s, or in no orbital, as between the atoms. Most metals' empty p shells aren't projected on, so their neighbours' counts and shares take in part of that weight."], "structure": {"cell": {"a": 9.253, "b": 9.63, "c": 9.514, "beta": 94.04}, "sites": [["Mg", "4e", 0, 0.1299, 0.25], ["Mg", "8f", 0.1834, 0.4418, 0.3031], ["Pd", "8f", 0.2491, 0.2831, 0.8522], ["Ga", "4e", 0, 0.794, 0.25], ["Ga", "8f", 0.0542, 0.3697, 0.0162], ["Ga", "8f", 0.1237, 0.0528, 0.9662], ["Ga", "8f", 0.2139, 0.3361, 0.5926]], "relaxed_in": "r²SCAN", "starting_structure": "a guess, made by putting other elements into another crystal's structure, and relaxing or resizing it with learned potentials"}, "values": {"filled_shells": {"Pd 4d": {"electrons_per_atom": 9.3, "centre_eV": -4.2, "lower_mark_eV": -5.7, "upper_mark_eV": -2.7}, "Ga 4s": {"electrons_per_atom": 1.2, "centre_eV": -6.53, "lower_mark_eV": -9.9, "upper_mark_eV": -1.8}, "Ga 4p": {"electrons_per_atom": 2.4, "centre_eV": -3.65, "lower_mark_eV": -8.2, "upper_mark_eV": -0.8}}, "states_at_the_fermi_level_per_eV_per_atom": 0.26, "mean_states_per_eV_per_atom_in_ranges_from_the_fermi_level": {"−1.5 to 0 eV": 0.3, "−0.3 to 0 eV": 0.26, "0 to 0.3 eV": 0.31, "0 to 1.5 eV": 0.29}, "shares_at_the_fermi_level_percent": {"Ga 4p": 63, "Ga 4s": 15, "Pd 4d": 9, "the rest": 13}, "states_at_the_fermi_level_per_eV_per_atom_of_its_element": {"Pd 4d": 0.14, "Ga 4s": 0.065, "Ga 4p": 0.28}}, "ground_state": {"method": "r²SCAN", "program": "our DFT code", "energy_above_hull_meV_per_atom": 3, "magnetic_order": "none"}, "notes_on_the_results": {"notes": ["Within 1.5 eV of the Fermi level the density of states, per eV and atom and averaged over about 0.1 eV, is highest (0.40) at the lower end of that range. Within 1.5 eV of the Fermi level it is lowest (0.23) at +0.95 eV."]}, "run_times": {"this_property": ["Our DFT code, r²SCAN single point with density of states (24 atoms, 144 k-points, 700-point k-mesh for the density of states): 2.6 min on 16 vCPUs (Intel Xeon)."]}}